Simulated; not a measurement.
{"formula": "Ca3Cu2Zn", "space_group": "P4/mmm", "property": "Bader charges", "method": {"name": "r²SCAN, with Bader's analysis of the density", "program": "our DFT code", "known_error": "In our tests on over 100 crystals, our DFT code's and VASP's mean charges of an element differed by 0.01 e in the median, and by about 0.3 e at most, in perchlorates, where our DFT code's match a calculation with all the electrons."}, "notes": ["A Bader charge is not an oxidation state: in a salt it's usually smaller, and in an alloy it also counts how the atoms share the space.", "Our own script averages the atoms' charges, and gives any maximum of the density on a bond between two like atoms of a non-metal or metalloid to those atoms.", "Electrons between the atoms, as in an electride, count as an atom's unless the density has a maximum there."], "structure": {"cell": {"a": 3.564, "c": 10.775}, "sites": [["Ca", "1a", 0, 0, 0], ["Ca", "2g", 0, 0, 0.3265], ["Cu", "2h", 0.5, 0.5, 0.1631], ["Zn", "1d", 0.5, 0.5, 0.5]], "relaxed_in": "r²SCAN", "starting_structure": "a guess, made by putting other elements into a structure that a learned potential had relaxed, and scaling its cell"}, "values": {"mean_charges_e": {"Ca": 1.29, "Cu": -1.31, "Zn": -1.23}, "mean_basin_volumes_Å3": {"Ca": 15.0, "Cu": 30.0, "Zn": 31.8}}, "ground_state": {"method": "r²SCAN", "program": "our DFT code", "energy_above_hull_meV_per_atom": 96, "magnetic_order": "none"}, "run_times": {"this_property": ["Our DFT code, r²SCAN single point with Bader charges (6 atoms, 600 k-points): 14 s on 4 vCPUs (Intel Xeon)."]}}